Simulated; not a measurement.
{"property": "energy of slip along a plane", "host": "Mg", "host_structure": "hcp", "slip": "slip by 1/3[-1 2 -1 0] on (1 0 -1 0)", "series": ["The slip by 1/3[-1 2 -1 0] on (1 0 -1 0) in hcp crystals", "Slip in hcp Mg"], "definition": "It's the generalised stacking-fault energy: the excess over the perfect crystal, for each unit of area, as the crystal above a plane slips on that below. Its highest value is the unstable fault energy, and isn't a dislocation's Peierls barrier. On the straight path the atoms and the cell relax only along the normal. Its second half mirrors its first. No atom relaxes along the vector, and the plane keeps its smallest cell, so a lower route may exist.", "method": "r²SCAN, with plane waves and PAW, in a leaning periodic cell of 16 atoms with no vacuum, and one slip plane in its 22 Å. The learned potential PET-MAD mapped 121 shifts, up to 1.1 Å to either side of the straight path. It found no route over 4% lower, and r²SCAN's top fell by under 2% when it was shaken and freed sideways. The plane waves faded out smoothly about a cutoff of 300 eV, with Gaussian smearing of 0.2 eV, and energies are taken to zero width. It was relaxed on 14×9×2 (generalised) k-points, and its energy is on 27×17×4 (generalised). The DFT code's search for lower electronic states ran on each final structure, and included magnetic ones. PBEsol, RPBE and LDA repeated the highest points as single points on r²SCAN's structures, at 300, 300 and 300 eV. The structures were scaled by 0.999 for PBEsol, 1.016 for RPBE and 0.986 for LDA, which brings the pure host to that functional's own volume. There is no spin–orbit coupling, and no vibration or temperature. Neighbours are listed out to 3.86 Å, or to 1.22 times the nearest one's distance if that is more.", "known_errors": "The energy of slip hasn't been checked against measurements. Cells half as long again moved six curves' tops by 0.3% on average. A search on a wider grid, with about four times the points, found no lower unbroken path for any of 20 curves drawn at random.", "geometry_r2SCAN": {"vector_in_the_printed_cells_ang": [-3.18, 0.0, 0.0], "its_length_ang": 3.18, "gap_between_the_atomic_planes_ang": 1.836}, "straight_path": {"highest_energy_mJ_per_m2": {"r2SCAN": 238, "PBEsol": 213, "RPBE": 199, "LDA": 220}, "agreement": "The methods agree on the sign. They span 39, or 18% of their mean size.", "its_share_of_the_vector": 0.5, "steepest_slope_r2SCAN_GPa": 2.51, "curve_r2SCAN": {"share_of_the_vector": [0.083, 0.167, 0.25, 0.333, 0.417, 0.5], "energy_mJ_per_m2": [25.8, 86.1, 151, 200, 228, 238], "restoring_stress_GPa": [1.8, 2.51, 2.26, 1.51, 0.72, 0.0], "expansion_along_the_normal_ang": [0.03, 0.11, 0.19, 0.28, 0.33, 0.34], "shortest_distance_across_the_plane_ang": ["Mg–Mg 3.08", "Mg–Mg 3.04", "Mg–Mg 3.02", "Mg–Mg 3.02", "Mg–Mg 3.02", "Mg–Mg 3.02"]}, "at_the_highest_point_r2SCAN": {"on_the_coarser_mesh_mJ_per_m2": 236, "nearest_inequivalent_atoms": [{"element": "Mg", "height_ang": -4.78, "neighbours_ang": "2 Mg at 3.135, 2 Mg at 3.147, 2 Mg at 3.168, 2 Mg at 3.180, 4 Mg at 3.187"}, {"element": "Mg", "height_ang": -3.79, "neighbours_ang": "2 Mg at 3.095, 2 Mg at 3.180, 4 Mg at 3.187, 2 Mg at 3.214, 2 Mg at 3.271"}, {"element": "Mg", "height_ang": -2.08, "neighbours_ang": "1 Mg at 3.017, 2 Mg at 3.095, 2 Mg at 3.135, 2 Mg at 3.180, 4 Mg at 3.239"}, {"element": "Mg", "height_ang": -0.94, "neighbours_ang": "1 Mg at 3.017, 2 Mg at 3.180, 4 Mg at 3.239, 2 Mg at 3.271, 4 Mg at 3.560"}], "cell_ang": [[3.18, 0.0, 0.0], [0.0, 5.157, 0.0], [-1.59, 0.0, 22.378]], "atoms_ang": ["Mg 0.000 3.868 0.742", "Mg 1.590 1.289 1.667", "Mg 1.590 3.868 3.494", "Mg 0.000 1.289 4.430", "Mg 0.000 3.868 6.234", "Mg 1.590 1.289 7.223", "Mg 1.590 3.868 8.936", "Mg 0.000 1.289 10.082", "Mg 1.590 3.868 11.952", "Mg 0.000 1.289 13.099", "Mg 0.000 3.868 14.811", "Mg 1.590 1.289 15.800", "Mg 1.590 3.868 17.604", "Mg 0.000 1.289 18.540", "Mg 0.000 3.868 20.367", "Mg 1.590 1.289 21.292"]}}, "perfect_crystal_r2SCAN": {"space_group": "P6_3/mmc (194)", "unstrained_cell_to_which_the_indices_refer": {"a_ang": 3.18, "b_ang": 3.18, "c_ang": 5.157, "alpha": 90.0, "beta": 90.0, "gamma": 120.0}, "bulk_modulus_at_fixed_shape_and_sites_GPa": 40, "atoms": [{"element": "Mg", "neighbours_ang": "6 Mg at 3.166, 6 Mg at 3.180"}]}, "run_times": ["r²SCAN relaxation of the perfect crystal, in the DFT code (2 atoms): 12 s on 8 vCPUs (AMD EPYC).", "a search of paths of slip on the learned potential PET-MAD (10 atoms): 22 s on 16 vCPUs (AMD EPYC).", "r²SCAN single points of the perfect crystal, in the DFT code (16 atoms): 123 s on 8 vCPUs (Intel Xeon).", "r²SCAN relaxations and single points along a slip, in the DFT code, 2 runs (16 atoms): 301 to 550 s each on 16 vCPUs (Intel Xeon).", "PBEsol search for the perfect crystal's volume, in the DFT code (2 atoms): 4 s on 8 vCPUs (AMD EPYC).", "PBEsol single points on r²SCAN's structures, in the DFT code (16 atoms): 73 s on 16 vCPUs (AMD EPYC 9755).", "RPBE search for the perfect crystal's volume, in the DFT code (2 atoms): 5 s on 8 vCPUs (AMD EPYC).", "RPBE single points on r²SCAN's structures, in the DFT code (16 atoms): 121 s on 16 vCPUs (Intel Xeon).", "LDA search for the perfect crystal's volume, in the DFT code (2 atoms): 5 s on 8 vCPUs (AMD EPYC).", "LDA single points on r²SCAN's structures, in the DFT code (16 atoms): 150 s on 16 vCPUs (Intel Xeon)."]}